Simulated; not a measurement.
{"film": "amorphous In–Ga–Zn oxide (In:Ga:Zn = 1:4:1)", "defect": "a doubly ionised oxygen vacancy", "series": "Oxygen vacancies in whole cells of amorphous In–Ga–Zn oxides, from film to film", "method": "Plane-wave PAW DFT in our DFT code, at the one k-point (¼, ¼, ¼) and at the film's own fixed lattice. r²SCAN found the structures, with the middle of a smooth cutoff at 330 eV in the searches and then at 540 eV. HSE06, DD-PBE0 and HISS are single points at those structures, at 510 eV. DD-PBE0 has 1/ε∞ = 0.294 of exact exchange, by the film's calculated ε∞, and HISS is a double range-separated hybrid. An even number of electrons was relaxed without spin, and then tested for a lower magnetic state in r²SCAN, but not in the hybrids. \"HSE06, relaxed\" has each structure converged again in HSE06. The search alone was at the k-point (½, ½, ½). A site is named by the metals about its O in the perfect film. A vacancy's site is the O's place that is left over when all O are matched to those by the least movement. The vacancy was relaxed at every O, and again with each near O halfway into it. Further starts came from a learned potential, which relaxed nine hard shakes at every O, and annealed the 16 lowest sites for 16 ps at up to 900 K. The neutral vacancy was relaxed at every O and about the lowest ionised forms, with metals drawn together, but had no anneal of its own, which may raise the level. A neutral form counts only if it keeps its electrons, though one that gives them to the conduction band may lie lower. A minimum or a hop wasn't kept if its atoms that move over 0.5 Å (16 or more, for a neutral form) form a chain across the cell, and so join their own images. A glass can relax for good when it's disturbed. So at low or limiting minima the defect was undone and the film relaxed, and any gain of over 0.05 eV was added back there, and at each minimum that is nearer to that film than to the first. That test can miss a gain, so a low site may still owe some of its depth to one. It can also find a gain that a form hadn't taken, which puts that form too high. A vacancy's O was put back in its own place and in other holes, 24 of them for the lowest sites. Hops between those minima were then tried in rounds, the likeliest to carry the flow first, by nudged elastic bands, and each saddle was converged and relaxed down both sides. It gets the lesser of their gains, and lies no lower than either. A converged elastic band also joins its own ends, at its top, and a low one that failed to was run longer, with twice the images. A band can step over a narrow saddle or a gain, or pass through a minimum or a hop that spans the cell, and so may join its ends too low. A minimum's chain across the cell was counted from the first film. But once the search had ended, up to two refused minima of charge +2 were tested further, if they lay over 0.05 eV under the lowest and had no chain as counted from a film that had relaxed for good. Each was kept if it stayed that low after more tests for a gain, and also after allowing for its change against plain vacancies in a cell four times as large. A gain that those tests found was also added back at any kept minimum that is nearer to its film than to every earlier one. The long-range barrier is the top of the lowest way that was found from a site to its own periodic image, over the cell's lowest site, without the zero-point energy. The diffusivity D is that of one defect in equilibrium on the whole periodic network, as the mean of three axes. The search aims at the lowest way in any direction, so D is often that of one channel, which repeats from cell to cell. Rates are from harmonic transition-state theory with quantum modes and no thermal expansion, times Skodje and Truhlar's tunnelling factor for a parabolic barrier. A prefactor is one saddle's rate divided by exp(−barrier/kT), so it includes the zero-point energy, which the barrier leaves out. Every method's rate has r²SCAN's prefactor, in which any other mode within 15 cm⁻¹ of zero counts as 15. The modes are the whole cell's, at the search's settings. A site's share of the time includes its vibrations' free energy, and a rate from the lowest site counts only for that site's share. Only the sites and saddles that matter most were converged at 540 eV, and have their own hybrids and modes. The rest keep the search's energies, moved as those moved on average, though a hybrid can reorder them by a few tenths of an eV. A linear fit of ours, of the hybrids' energies to interatomic distances, then picked any further minima of charge +2 that a hybrid might put under the lowest, and up to three of those were converged too. One was passed over if it lay in another relaxed film, or if its own or a neighbour's undoing showed a gain in r²SCAN, or by that fit one of over half its depth in a hybrid. No value is the fit's. It also picked saddles to converge, where their assumed heights made a hybrid's way across seem too low or too high. A step's free energy is never taken as lower than that of either end. Where unconverged minima more than halved D in that way, the weightiest were converged too. A missed hop would make D too low, and a missed deeper site too high. A real film also has rarer and deeper sites than one cell, and other defects that trap, so fewer defects should move more slowly there. A formation energy has the Fermi level at the same method's conduction edge, with the atoms at rest, counts O from ½O₂ and H from ½H₂, and has Kumagai and Oba's correction for a charge's images, as the mean over the cell's converged structures at that charge. The level is the Fermi level at which the lowest forms that were found at the two charges tie, wherever they lie in the cell. It's counted from that edge, so one in the gap is negative. D is the vacancy's, as the net flow of O that it carries, and not a tracer's. D at the edge is for the Fermi level at the conduction edge, if the ionised vacancy freely becomes the cell's lowest neutral one, which is assumed not to move. That one's hops would raise it, and a lower neutral form would lower it. It leaves out the charge +1, and the change in vibrations between those two. In, Ga and Zn count as bonded to O within 2.65, 2.35 and 2.5 Å, and to H within 2.45, 2.2 and 2.25. A bond to O is broken or made if it passes that by 0.15 Å on both sides.", "film's_making": "The film is modelled by 8 cubic, periodic and stoichiometric cells of 174 atoms, with no surface and no hydrogen of their own. A learned potential cooled each from a melt, at 10 K/ps from 1,900 to 700 K, at no pressure. r²SCAN relaxed the cells to zero pressure, though a cube keeps a shear stress of about 1 GPa, and aged them: it put a vacancy (neutral, and +2) or a proton at each O, or a hydride beside each metal atom, relaxed, undid that and relaxed again, and kept any form that was over 0.04 eV lower with no O–O or metal–metal bond. A wider search can still find lower ones. A sputtered or ALD film isn't made so, and its structure may differ.", "known_errors": "An ionised vacancy's change fills much of so small a cell, so one cell's figures are rough. In six cells of different compositions, r²SCAN's search went on with more starts at every O, about 65% more hops and a longer anneal at 1,000 K. That found a lower way across in three, by 0.10 to 0.32 eV, and moved the barrier by 0.13 eV (root mean square; 9%) and D at 300 °C by 0.9 of a decade. In 12 cells the lowest site and the two weightiest saddles were converged again in a cell eight times as large, in r²SCAN at the lower cutoff and with no new search. The heights of 19 saddles moved by 0.27 eV (root mean square; 19% of the mean barrier), and by up to 0.8, while 5 didn't converge. None of those cells was of lowered density. A minimum that is nearer to several relaxed films than to the first takes the greatest of their gains, which may be too much. At the search's own sites every method takes r²SCAN's gain, which the lowest has in about a third of the cells. Some of a site's depth in a hybrid may be a gain of the film's that r²SCAN lacks. The remaining tests were of single hops in such films. At the full cutoff and with opposite finite differences, 12 hops' r²SCAN prefactors moved by 0.08 of a decade (root mean square; 20%), but the harmonic approximation itself wasn't tested. At the same structures, 31 r²SCAN barriers differed in VASP by 0.05 eV (root mean square; 6%). Against the RPA at the same structures, 36 barriers of defects with H were on average 12% lower in r²SCAN, and 7 to 8% in HSE06 and DD-PBE0, while HISS's scattered by 12%. For 24 of bare vacancies, the root mean square difference was 5% in HSE06 and DD-PBE0, 10% in r²SCAN and 14% in HISS.", "lab_check": "We found no measured barrier or rate that is known to be this defect's, so these values are unchecked. Models of films' anneals and transistors' drift that were built on like calculations have missed their tests against measurements.", "cell": {"name": "cell 5", "atoms": "In12 Ga48 Zn12 O102", "side_Å": 12.86, "film's_density_g/cm³": 5.53, "defects_per_cm³": "5e+20"}, "search": "811 relaxations and 630 tried hops gave 566 minima and 325 saddles that were kept. Of those, 7 sites and 15 tops were converged at 540 eV and kept, which in r²SCAN at 300 °C have 94% of the defect's time and 64% of the resistance. The main ones are given.", "lowest_sites": [{"site": "O 145 (InGaZn)", "film's_change": {"furthest_move": "Ga by 1.15 Å", "move_over_0.5_Å": "1 Ga, 2 Zn and 2 O", "bonds_broken": "1 Ga–O and 2 Zn–O", "bonds_made": "1 Ga–O and 2 Zn–O"}, "over_the_lowest_eV": {"r²SCAN": 0.0, "HSE06": 0.12, "DD-PBE0": 0.16, "HISS": 0.24, "HSE06, relaxed": 0.12}, "share_of_the_defect's_time_in_r²SCAN": {"100 °C": "6%", "400 °C": "7%"}}, {"site": "O 159 (InGa2)", "film's_change": {"furthest_move": "Ga by 1.72 Å", "move_over_0.5_Å": "5 Ga, 4 O, 1 Zn and 1 In", "bonds_broken": "3 In–O, 3 Ga–O and 1 Zn–O", "bonds_made": "2 In–O, 5 Ga–O and 1 Zn–O"}, "over_the_lowest_eV": {"r²SCAN": 0.0, "HSE06": 0.0, "DD-PBE0": 0.0, "HISS": 0.0, "HSE06, relaxed": 0.0}, "share_of_the_defect's_time_in_r²SCAN": {"100 °C": "6%", "400 °C": "8%"}}, {"site": "O 145 (InGaZn)", "film's_change": {"furthest_move": "O by 1.32 Å", "move_over_0.5_Å": "2 O, 1 Ga, 3 Zn and 1 In", "bonds_broken": "2 In–O, 2 Ga–O and 2 Zn–O", "bonds_made": "2 In–O, 1 Ga–O and 3 Zn–O"}, "over_the_lowest_eV": {"r²SCAN": 0.0, "HSE06": 0.24, "DD-PBE0": 0.34, "HISS": 0.6, "HSE06, relaxed": 0.24}, "share_of_the_defect's_time_in_r²SCAN": {"100 °C": "82%", "400 °C": "55%"}, "notes": ["Here or in a minimum beside it the film itself has relaxed for good, for which 0.09 eV, from the search, was added to every method's energy."]}], "lowest_way_across_in_r²SCAN": {"steps": 22, "sites": "O 141 (InGa3), O 104 (Ga3), O 96 (InGa2), O 171 (InGa2Zn), O 145 (InGaZn), O 90 (Ga3), O 79 (InGa3), O 159 (InGa2), O 142 (In2Ga2), O 114 (InGa2), O 141 (InGa3)"}, "limiting_steps": [{"step": "the film rearranges about the defect", "top": "a saddle", "sites": ["In2Ga2", "InGa2"], "O_moves_Å": 1.05, "film's_change": {"furthest_move": "O by 1.12 Å", "move_over_0.5_Å": "3 O", "bonds_broken": "2 In–O and 1 Ga–O", "bonds_made": "2 Ga–O"}, "moving_O's_metals": "Ga at 1.91 Å (5 O), Ga at 1.96 Å (5 O), In at 2.16 Å (5 O), In at 2.55 Å (6 O)", "atoms_within_3.5_Å_of_the_moving_O_xyz": "O 0.00 0.00 0.00; Ga 1.44 1.00 -0.77; Ga -0.08 -0.08 1.96; In -1.78 -1.16 -0.39; In -1.49 2.06 0.15; Ga 1.00 -2.34 0.10; O 1.38 -1.35 1.68; O -0.14 1.97 1.78; O -1.58 -1.20 1.77; O 2.37 1.08 0.85; O -2.42 0.68 -1.10; O 0.31 2.36 -1.38; O -0.45 -2.68 -0.90; O 2.29 -0.24 -1.82; O -0.41 -0.16 -3.40", "imaginary_wavenumber_cm⁻¹": 85, "over_the_lowest_site_eV": {"r²SCAN": 1.19, "HSE06": 1.33, "DD-PBE0": 1.42, "HISS": 1.67, "HSE06, relaxed": 1.33}, "prefactor_from_r²SCAN's_lowest_site_THz": {"100 °C": 11.0, "200 °C": 8.8, "300 °C": 8.0, "400 °C": 7.5}, "share_of_the_network's_resistance_in_r²SCAN": {"100 °C": "27%", "400 °C": "22%"}}, {"step": "one O shifts, by under 1.5 Å", "top": "a saddle", "sites": ["InGa3"], "O_moves_Å": 0.61, "film's_change": {"furthest_move": "O by 0.61 Å", "move_over_0.5_Å": "1 O", "bonds_broken": "1 Ga–O and 1 Zn–O", "bonds_made": "1 Ga–O"}, "moving_O's_metals": "Ga at 1.81 Å (4 O), Zn at 2.18 Å (5 O), In at 2.21 Å (6 O)", "atoms_within_3.5_Å_of_the_moving_O_xyz": "O 0.00 0.00 0.00; Ga -0.74 1.62 -0.29; Zn -0.97 -1.09 1.62; In 1.76 0.13 1.32; Ga -0.21 -2.13 -1.31; Ga 1.88 0.41 -1.74; O -0.14 -2.67 0.48; O 0.92 -1.11 -2.36; O 2.49 1.33 -0.26; O -1.50 2.01 1.41; O 0.55 -0.69 2.76; O -2.19 1.24 -1.51; O 2.46 -1.65 0.52; O -1.99 -1.65 -1.79; O -2.81 -1.25 0.76; O 0.28 3.09 -0.69; Ga -3.24 -0.03 -0.66; O 1.50 2.42 1.95", "imaginary_wavenumber_cm⁻¹": 53, "over_the_lowest_site_eV": {"r²SCAN": 1.3, "HSE06": 1.35, "DD-PBE0": 1.39, "HISS": 1.45, "HSE06, relaxed": 1.35}, "prefactor_from_r²SCAN's_lowest_site_THz": {"100 °C": 63.0, "200 °C": 67.0, "300 °C": 69.0, "400 °C": 71.0}, "share_of_the_network's_resistance_in_r²SCAN": {"100 °C": "33%", "400 °C": "10%"}, "sets_the_barrier_in": ["r²SCAN"]}, {"step": "the film rearranges about the defect", "top": "a saddle", "sites": ["InGa2Zn", "InGa2"], "O_moves_Å": 0.5, "film's_change": {"furthest_move": "Ga by 1.15 Å", "move_over_0.5_Å": "1 Ga, 4 O and 3 Zn", "bonds_broken": "1 In–O, 1 Ga–O and 3 Zn–O", "bonds_made": "1 Ga–O and 2 Zn–O"}, "moving_O's_metals": "Ga at 1.84 Å (5 O), Zn at 1.92 Å (4 O), Ga at 2.32 Å (5 O)", "atoms_within_3.5_Å_of_the_moving_O_xyz": "O 0.00 0.00 0.00; Ga -1.64 -0.83 0.18; Zn 0.14 -0.33 -1.88; Ga 2.08 -0.83 0.58; O -0.95 -2.08 -1.43; O -1.00 -2.33 1.25; O 0.98 2.37 1.28; Zn 0.14 1.16 2.67; O 1.60 -0.71 2.33; O 1.61 -2.50 0.06; O 3.06 0.53 -0.14; O -2.82 0.01 1.49; O 1.85 -0.05 -2.70; Ga 2.48 2.24 0.25; O -3.16 -0.46 -1.06; Ga -0.07 -3.39 -0.24; O -1.12 0.56 -3.17; Ga -0.65 3.24 0.86; Zn 0.04 -1.92 2.91", "imaginary_wavenumber_cm⁻¹": 123, "over_the_lowest_site_eV": {"r²SCAN": 1.18, "HSE06": 1.24, "DD-PBE0": 1.29, "HISS": 1.41, "HSE06, relaxed": 1.24}, "prefactor_from_r²SCAN's_lowest_site_THz": {"100 °C": 44.0, "200 °C": 43.0, "300 °C": 42.0, "400 °C": 41.0}, "share_of_the_network's_resistance_in_r²SCAN": {"100 °C": "5%", "400 °C": "8%"}}, {"step": "the film rearranges about the defect", "top": "a saddle", "sites": ["Ga3", "InGaZn"], "O_moves_Å": 1.49, "film's_change": {"furthest_move": "O by 1.49 Å", "move_over_0.5_Å": "3 O", "bonds_broken": "2 In–O and 1 Zn–O", "bonds_made": "1 Ga–O and 1 Zn–O"}, "moving_O's_metals": "Ga at 1.84 Å (4 O), Ga at 1.84 Å (4 O)", "atoms_within_3.5_Å_of_the_moving_O_xyz": "O 0.00 0.00 0.00; Ga 0.41 -1.26 -1.28; Ga -0.85 1.62 -0.19; O -1.20 1.69 1.62; In 2.49 0.96 0.77; O 2.68 -0.97 -0.44; O 0.49 2.74 -0.78; O 1.15 -0.24 -2.64; O 0.53 -2.86 -0.20; O -1.15 -1.74 -2.20; Ga -2.62 -1.40 -1.12; Ga -0.59 -2.84 1.39; O -1.37 -1.42 2.67; Zn -2.50 0.27 2.21; O -2.56 2.10 -0.81", "imaginary_wavenumber_cm⁻¹": 110, "over_the_lowest_site_eV": {"r²SCAN": 1.27, "HSE06": 1.59, "DD-PBE0": 1.73, "HISS": 2.09, "HSE06, relaxed": 1.59}, "prefactor_from_r²SCAN's_lowest_site_THz": {"100 °C": 1400.0, "200 °C": 980.0, "300 °C": 800.0, "400 °C": 720.0}, "share_of_the_network's_resistance_in_r²SCAN": {"100 °C": "2%", "400 °C": "4%"}, "sets_the_barrier_in": ["HSE06", "HSE06, relaxed"], "notes": ["Here or in a minimum beside it the film itself has relaxed for good, for which 0.09 eV, from the search, was added to every method's energy."]}, {"step": "O moves into the vacancy", "top": "a saddle", "sites": ["InGaZn", "InGa2"], "O_moves_Å": 2.35, "film's_change": {"furthest_move": "O by 2.35 Å", "move_over_0.5_Å": "3 O and 1 Ga", "bonds_broken": "2 In–O and 2 Ga–O", "bonds_made": "1 In–O, 2 Ga–O and 1 Zn–O"}, "moving_O's_metals": "Ga at 1.78 Å (5 O), Ga at 1.86 Å (5 O)", "atoms_within_3.5_Å_of_the_moving_O_xyz": "O 0.00 0.00 0.00; Ga -1.55 -0.38 0.79; Ga 1.73 -0.21 0.63; O 2.34 0.61 -0.96; O -2.42 0.95 -0.51; O 1.69 1.15 1.92; Ga 0.37 2.46 1.47; O -0.96 -1.93 1.94; O 1.69 -1.94 1.47; Zn -1.28 2.55 -1.11; Ga 1.62 1.67 -2.31; O -2.39 0.71 2.17; O -1.36 2.92 0.80; Zn 1.34 -3.15 0.00", "imaginary_wavenumber_cm⁻¹": 108, "over_the_lowest_site_eV": {"r²SCAN": 1.38, "HSE06": 1.61, "DD-PBE0": 1.73, "HISS": 2.06, "HSE06, relaxed": 1.62}, "prefactor_from_r²SCAN's_lowest_site_THz": {"100 °C": 70.0, "200 °C": 53.0, "300 °C": 45.0, "400 °C": 41.0}, "share_of_the_network's_resistance_in_r²SCAN": {"100 °C": "0%", "400 °C": "0%"}, "sets_the_barrier_in": ["DD-PBE0"]}, {"step": "the film rearranges about the defect", "top": "a saddle", "sites": ["InGa3"], "O_moves_Å": 1.3, "film's_change": {"furthest_move": "O by 1.30 Å", "move_over_0.5_Å": "1 O, 2 Ga and 1 Zn", "bonds_broken": "5 Ga–O and 1 Zn–O", "bonds_made": "2 Ga–O and 1 Zn–O"}, "moving_O's_metals": "Ga at 1.82 Å (4 O), In at 2.04 Å (5 O)", "atoms_within_3.5_Å_of_the_moving_O_xyz": "O 0.00 0.00 0.00; Ga -1.67 0.65 -0.36; In 1.08 0.99 1.42; Ga 0.87 -0.52 -2.25; O 0.51 -2.21 -1.55; O -2.53 -0.87 -0.96; O 1.36 1.23 -2.17; O -1.42 2.19 -1.28; O 2.92 0.25 0.86; O 0.44 -0.37 3.02; Zn 0.37 -3.06 0.30; O -0.46 2.36 2.07; O -2.82 1.01 1.08; Ga -1.48 -2.11 -2.08; O -0.86 -0.66 -3.15; O -0.71 -2.72 2.09", "imaginary_wavenumber_cm⁻¹": 96, "over_the_lowest_site_eV": {"r²SCAN": 1.57, "HSE06": 1.66, "DD-PBE0": 1.72, "HISS": 1.84, "HSE06, relaxed": 1.66}, "prefactor_from_r²SCAN's_lowest_site_THz": {"100 °C": 270.0, "200 °C": 290.0, "300 °C": 300.0, "400 °C": 310.0}, "share_of_the_network's_resistance_in_r²SCAN": {"100 °C": "0%", "400 °C": "0%"}, "sets_the_barrier_in": ["HISS"]}], "long-range_barrier_eV": {"r²SCAN": 1.3, "HSE06": 1.59, "DD-PBE0": 1.73, "HISS": 1.84, "HSE06, relaxed": 1.59}, "its_range_across_methods": {"eV": 0.54, "percent_of_their_mean": 34}, "that_barrier_plus_the_lowest_site's_formation_energy_eV": {"r²SCAN": 3.72, "HSE06": 4.08, "DD-PBE0": 5.16, "HISS": 5.12, "HSE06, relaxed": 4.13}, "plainly_relaxed_vacancies_over_the_lowest_site_in_r²SCAN_eV": {"least": 0.0, "median": 1.88}, "level_(+2/0)_between_the_lowest_forms,_from_the_conduction_edge_eV": {"r²SCAN": -0.05, "HSE06": -0.23, "DD-PBE0": -0.66, "HISS": -0.42, "HSE06, relaxed": -0.26}, "diffusivity": {"100 °C": {"log10_of_D_in_cm²/s": {"r²SCAN": -19.0, "HSE06": -20.6, "DD-PBE0": -22.4, "HISS": -24.6, "HSE06, relaxed": -20.6}, "range_in_decades": 5.6, "log10_of_D_at_the_edge": {"r²SCAN": -19.4, "HSE06": -26.8, "DD-PBE0": -40.3, "HISS": -35.9, "HSE06, relaxed": -27.5}}, "200 °C": {"log10_of_D_in_cm²/s": {"r²SCAN": -15.4, "HSE06": -16.4, "DD-PBE0": -17.7, "HISS": -19.4, "HSE06, relaxed": -16.4}, "range_in_decades": 4.0, "log10_of_D_at_the_edge": {"r²SCAN": -15.7, "HSE06": -21.2, "DD-PBE0": -31.8, "HISS": -28.3, "HSE06, relaxed": -21.8}}, "300 °C": {"log10_of_D_in_cm²/s": {"r²SCAN": -13.1, "HSE06": -13.7, "DD-PBE0": -14.7, "HISS": -16.0, "HSE06, relaxed": -13.7}, "range_in_decades": 3.0}, "400 °C": {"log10_of_D_in_cm²/s": {"r²SCAN": -11.4, "HSE06": -11.9, "DD-PBE0": -12.6, "HISS": -13.7, "HSE06, relaxed": -11.9}, "range_in_decades": 2.3, "log10_of_D_at_the_edge": {"r²SCAN": -11.6, "HSE06": -15.1, "DD-PBE0": -22.3, "HISS": -19.9, "HSE06, relaxed": -15.5}}}, "Arrhenius_fit_of_D": {"activation_energy_eV": {"r²SCAN": 1.27, "HSE06": 1.44, "DD-PBE0": 1.64, "HISS": 1.82, "HSE06, relaxed": 1.44}, "log10_of_D0_in_cm²/s": {"r²SCAN": -2.0, "HSE06": -1.0, "DD-PBE0": -0.3, "HISS": -0.1, "HSE06, relaxed": -1.0}}, "notes": ["The defect was undone at 68 minima of charge +2, and gains of up to 0.09 eV were added back at 37 of all 566.", "At 1 of the converged sites and tops the run in relaxed HSE06 failed or moved away, so the HSE06 single point stands in, plus the others' mean change on relaxing."], "run_times": ["rough r²SCAN relaxations of a search, in our DFT code, 222 runs (174 atoms): 55 to 1,759 s each on 4 vCPUs (AMD EPYC, Intel Xeon).", "rough r²SCAN searches for saddles, from guesses or nudged elastic bands, with their descents, in our DFT code, 540 runs (173 atoms): 107 to 6,672 s each on 4 vCPUs (AMD EPYC, Intel Xeon).", "rough r²SCAN nudged elastic bands with twice the images, and their saddles and descents, in our DFT code (173 atoms): 4,017 s on 8 vCPUs (Intel Xeon).", "rough r²SCAN relaxations of a search, in our DFT code, 50 runs (174 atoms): 34 to 854 s each on 8 vCPUs (AMD EPYC, Intel Xeon).", "r²SCAN relaxation and single point, in our DFT code, 8 runs (173 atoms): 162 to 798 s each on 8 vCPUs (AMD EPYC, Intel Xeon).", "single points in HSE06, DD-PBE0, HISS, with the search for lower states, in our DFT code, 22 runs (173 atoms): 40 to 63 s each on one H100.", "HSE06 relaxation and single point, in our DFT code, 8 runs (173 atoms): 22 to 38 s each on one H100.", "the whole cell's rough r²SCAN force constants, by finite differences, in our DFT code, 21 runs (173 atoms): 127 to 184 s each on one H100.", "r²SCAN saddle search and single point, in our DFT code, 14 runs (173 atoms): 199 to 973 s each on 8 vCPUs (AMD EPYC, AMD EPYC 9755, Intel Xeon).", "HSE06 saddle search and single point, in our DFT code, 13 runs (173 atoms): 27 to 42 s each on one H100.", "the molecule O₂ in each method, in our DFT code (2 atoms): 68 s on one H200."]}